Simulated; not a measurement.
{"formula": "Ag4MnGe2S7", "space_group": "Cc", "property": "surface energy and band edges", "of": {"face": "(2 0 -1)", "terminations": ["MnS2, with Ag at 0.64 Å beneath it as cut", "Ag, with S at 0.18 Å, S at 0.40 Å, Ag at 0.59 Å and Ge at 0.95 Å beneath it as cut"], "pattern": "2 of 2 that end so"}, "method": {"name": "r²SCAN on a slab", "program": "dft"}, "notes": ["The cut breaks 6.7 Ag–S (2.50 to 2.66 Å), 2.2 Ge–S (2.21 to 2.33 Å) and 1.1 Mn–S (2.39 Å) bonds per nm², for the two new faces together.", "The slab's two sides differ, so its energy and stress are their means, and any pair of numbers is in the order of the terminations.", "The slab is bare and stoichiometric. A learned potential (PET-OMat) chose its cut.", "The remaining notes are on the crystal's structure and ground state.", "r²SCAN can choose the wrong magnetic order, or give one to a crystal that really has none."], "caution": "Some of these results are doubtful; see the notes after them.", "values": {"mean_surface_energy_J_per_m2": null, "ionisation_energy_eV": null, "electron_affinity_eV": null}, "structure": {"cell": {"a": 17.499, "b": 6.776, "c": 10.463, "beta": 93.29}, "sites": [["Ag", "4a", 0, 0.1222, 0], ["Ag", "4a", 0.0596, 0.3164, 0.3444], ["Ag", "4a", 0.2143, 0.3017, 0.0687], ["Ag", "4a", 0.2771, 0.1676, 0.4489], ["Mn", "4a", 0.4307, 0.1805, 0.1574], ["Ge", "4a", 0.1408, 0.1731, 0.7396], ["Ge", "4a", 0.3533, 0.3265, 0.7943], ["S", "4a", 0.0495, 0.2073, 0.582], ["S", "4a", 0.1042, 0.3332, 0.9072], ["S", "4a", 0.1745, 0.135, 0.2705], ["S", "4a", 0.245, 0.3348, 0.6575], ["S", "4a", 0.3353, 0.1785, 0.9788], ["S", "4a", 0.3846, 0.3615, 0.3368], ["S", "4a", 0.4443, 0.1753, 0.6916]], "relaxed_in": "r²SCAN", "starting_structure": "a guess, made by putting other elements into another crystal's structure, and relaxing or resizing it with learned potentials", "slab": {"atoms": 168, "thickness_A": 20.7, "surface_cell": {"a": 13.55, "b": 13.67, "gamma": 75.7}}}, "ground_state": {"method": "r²SCAN", "program": "dft", "energy_above_hull_meV_per_atom": 1, "magnetic_order": "antiferromagnetic"}, "notes_on_the_results": {"notes": ["As cut, the slab has an electric field inside, from a polar cut or from charge that passes between its sides, and it wasn't relaxed. Another termination of this face needn't have one. Such a field tilts a slab's levels, and makes its energy depend on its thickness. So its figures are unreliable, and none is given as a value.", "The remaining notes are on the crystal's structure and ground state.", "Without a U, the gap in r²SCAN of a compound with moments on an open d shell can be several times too narrow."], "on_the_method": {"known_error": "None applies, since it gives no value."}}, "run_times": {"this_property": ["The learned potential PET-OMat, first guess at the structure, which DFT may not use (56 atoms): 11 s on 4 vCPUs (AMD EPYC).", "The learned potential PET-OMat, screening and relaxations of candidate slabs, 8 runs: from 8 s (at most 96 atoms) to 12 min (at most 173 atoms, 12 faces) on 16 vCPUs (AMD EPYC), summing to 23 min.", "r²SCAN single point, 25 runs (spin-polarised): from 36 s (56 atoms, 12 k-points) to 13 min (56 atoms, 160 k-points) on 16 vCPUs, summing to 1.9 h.", "r²SCAN single point, 8 runs (spin-polarised): from 12 min (168 atoms, 16 k-points, cell with vacuum) to 54 min (168 atoms, 24 k-points, cell with vacuum) on 32 vCPUs, summing to 3.4 h.", "r²SCAN relaxation in a fixed cell, 4 runs (spin-polarised, cell with vacuum): from 2.6 min (56 atoms, 4 k-points, 6 steps) to 5.6 min (112 atoms, 2 k-points, 6 steps) on 16 vCPUs, summing to 17 min.", "r²SCAN single point with band energies, 3 runs (spin-polarised): from 59 s (56 atoms, 8 k-points, bands at 1 k-point) to 16 min (168 atoms, 4 k-points, bands at 14 k-points, cell with vacuum) on 16 vCPUs, summing to 29 min.", "HSE06 single point with band energies (56 atoms, 4 k-points, bands at 1 k-point, spin-polarised): 1.9 min on 32 vCPUs (AMD EPYC).", "HSE06 single point, 2 runs (spin-polarised, cell with vacuum): 6.5 min (112 atoms, 1 k-point) and 11 min (56 atoms, 4 k-points) on 16 vCPUs (Intel Xeon).", "Together these used 164 vCPU-hours.", "These runs were for 10 cuts of its faces together."]}}